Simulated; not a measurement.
{"formula": "LaTa2Ru3", "space_group": "P4/mmm", "property": "Bader charges", "method": {"name": "r²SCAN, with Bader's analysis of the density", "program": "our DFT code", "known_error": "In our tests on over 100 crystals, our DFT code's and VASP's mean charges of an element differed by 0.01 e in the median, and by about 0.3 e at most, in perchlorates, where our DFT code's match a calculation with all the electrons."}, "notes": ["Sites are numbered by element in the order of the structure's list, and are given only where an element's atoms differ by 0.05 e or more.", "A Bader charge is not an oxidation state: in a salt it's usually smaller, and in an alloy it also counts how the atoms share the space.", "Our own script averages the atoms' charges, and gives any maximum of the density on a bond between two like atoms of a non-metal or metalloid to those atoms.", "Electrons between the atoms, as in an electride, count as an atom's unless the density has a maximum there.", "The values leave out spin–orbit coupling."], "structure": {"cell": {"a": 3.158, "c": 10.787}, "sites": [["La", "1a", 0, 0, 0], ["Ta", "2g", 0, 0, 0.3457], ["Ru", "1d", 0.5, 0.5, 0.5], ["Ru", "2h", 0.5, 0.5, 0.2198]], "relaxed_in": "r²SCAN", "starting_structure": "a guess, made by putting other elements into another crystal's structure, and relaxing or resizing it with learned potentials"}, "values": {"mean_charges_e": {"La": 1.04, "Ta": 1.33, "Ru": -1.23}, "charges_of_unlike_sites_e": {"Ru1": -1.14, "Ru2": -1.28}, "mean_basin_volumes_Å3": {"La": 21.2, "Ta": 13.2, "Ru": 20.0}}, "ground_state": {"method": "r²SCAN", "program": "our DFT code", "energy_above_hull_meV_per_atom": 13, "magnetic_order": "none"}, "run_times": {"this_property": ["Our DFT code, r²SCAN single point with Bader charges (6 atoms, 768 k-points): 21 s on 4 vCPUs (AMD EPYC)."]}}